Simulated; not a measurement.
{"reaction": "Rh(acac)(cod) + (CH3)2NNH2 → Rh(CH3N(CH3)NH)(cod) + Hacac", "what": "Protolysis in the gas: the CH3N(CH3)NH of (CH3)2NNH2 takes the place of acac on Rh, and that leaves with its H.", "abbreviations": {"Hacac": "acetylacetone (enol), C5H8O2", "acac": "acetylacetonate, C5H7O2", "cod": "1,5-cyclooctadiene, C8H12"}, "about": "One reaction of two uncharged molecules in the gas. The first is a precursor for atomic layer or chemical vapour deposition, a fragment of one or the product of its earlier exchanges, and the other a co-reactant, etchant, by-product or radical that it may meet. Such reactions run where doses overlap, and are only analogues of those on a surface. The reaction was listed by rule, so the same pair may react faster in another way, and its molecules may never have been made. Each is taken as a monomer, though some, such as BH3 and many of Al's, dimerise. Formulas show which atoms are joined, and no multiple bonds.", "method": {"program": "PySCF 2.15.1, in Gaussian basis sets with density fitting. Elements beyond Kr have scalar-relativistic core potentials, and lighter ones no relativity.", "search": "The learned potential OrbMol-v2 searched each molecule's shapes, conformers and spins. It sought the path from random guesses with the bonds half made, and by drawing the free molecules together, and followed each saddle down on both sides. Isomers of one complex are taken to interconvert freely.", "structures": "The lowest few forms of each molecule and the lowest path's saddles were relaxed in ωB97X-D3(BJ), in def2-TZVP with def2-SVP on C and H. So were that path's intermediates, and the reactants' complex and the deepest one where the potential binds them by over 34 kJ/mol, in one whole spin. That functional also gave the harmonic vibrations (by finite differences), the dipoles, the Mayer bond orders and the Hirshfeld charges, whose free atoms are spherical, spin-restricted Hartree–Fock ones.", "energies": "Single points on those structures in def2-TZVPD, with no counterpoise correction. ωB97M-V is the main method, and each molecule has the spin that is lowest in it. Open shells are unrestricted, and so is a singlet saddle, pair's complex or molecule with a partly filled d shell, where ωB97X-D3(BJ) finds that lower. Those states were tested for stability only in that functional, from which the others start. The d⁰ molecules of Cr, Ru and Os were tested too, unless a doubt says otherwise, but are taken as open shells only where all four functionals prefer that by 8 kJ/mol or more, since exact exchange favours it. Other singlet molecules are restricted and untested. r²SCAN has no exact exchange, and usually puts barriers too low. Spin–orbit coupling is left out, but for the levels of free O, OH and halogen atoms, which are from separate first-order PBE0 runs in our DFT code.", "thermal_terms": "Ideal gases at 1 bar, of rigid rotors with unscaled harmonic vibrations, each in one conformer. The entropy of modes under about 100 cm⁻¹ is damped by Grimme's formula. All the methods share these terms.", "rates": "Transition-state theory from the free reactants over each saddle, with Eckart's tunnelling. That is in series with their meeting, as hard spheres 5 Å across, and with the products' parting, by detailed balance with such a meeting (or for a single product, with its falling apart at kT/h). They're forward rates, in the limit of high pressure, with any complex in a steady state. An error of 10 kJ/mol changes one eightfold at 300 °C. The shared entropies' error can be tenfold too, and isn't in the spread."}, "known_errors": ["Against measurements on small molecules, ωB97M-V missed three of our five marks. Its reaction enthalpies are off by 7 kJ/mol on average (8%) in 27 cases with no transition metal, which passed, and by 20 (24%) in 14 with one, which missed. Its 16 rates of abstraction are off threefold on average, which passed. Its 12 other rates are off twentyfold, and their changes between like cases by 106%, which missed. The worst are its only two of transition metals: Ti(NMe2)4 with NH3 is ten million times too slow, for no known reason, and Fe(CO)4 with H2, which changes spin, 20,000 times too fast. Its 20 activation energies are off by 7 kJ/mol (42%), which missed. In that order CCSD(T), which lacks that Ti case, is off by 6%, 16%, elevenfold, eightfold and 21%. Four more cases have no calculated rate. Nearly all the rates are of silanes and germanes, and none is of Mo, W, Ru, Rh or Ir, nor of an exchange between centres, a silylation, an addition to an oxo or a transfer of O.", "In 47 random cases with a rate, most of them small, a separate search from other random starts gave one over ten times higher in 1 (2%), by 300,000 times, and over ten times lower in 2.", "DFT refines only the potential's lowest saddle for a stage, unless that fails. "], "molecules": {"Rh(acac)(cod)": {"spin": "singlet", "reacting_bonds": ["Rh–O 2.05 Å, order 0.35; summed over that group's 2 donor atoms, 0.70"], "charges_e": ["Rh +0.34"], "dipole_D": 0.47, "symmetry_number": 2}, "(CH3)2NNH2": {"spin": "singlet", "reacting_bonds": ["H–N 1.01 Å, order 0.99"], "dipole_D": 1.7, "symmetry_number": 1}, "Rh(CH3N(CH3)NH)(cod)": {"spin": "singlet", "reacting_bonds": ["Rh–N 2.01 Å, order 0.73; summed over that group's 2 donor atoms, 1.10"], "charges_e": ["Rh +0.27"], "dipole_D": 2.5, "symmetry_number": 1}, "Hacac": {"spin": "singlet", "reacting_bonds": ["H–O 1.01 Å, order 0.86"], "dipole_D": 3.23, "symmetry_number": 1}}, "reaction_enthalpy_at_298_K_kJ_mol": {"ωB97M-V": 98.1, "PW6B95-D3(BJ)": 93.7, "PBE0-D3(BJ)": 87.0, "r²SCAN-D4": 88.1, "range": "11.1 kJ/mol, 12% of their mean size", "signs": "agree"}, "of_which_zero_point_kJ_mol": -3.6, "reaction_entropy_at_298_K_J_mol_K": 12.3, "ωB97M-V_reaction_free_energy_at_1_bar_kJ_mol": {"100 °C": 93.6, "200 °C": 92.3, "300 °C": 91.1, "400 °C": 89.8}, "paths": [{"whole_spin": "singlet", "tries": 208, "path": "The lowest found. A lower one may exist.", "stages": [{"saddle_between": "the reactants' complex and the products' complex, by descents on the potential, whose saddle is like this one", "imaginary_mode_cm-1": "110i", "enthalpy_over_the_free_reactants_at_298_K_kJ_mol": {"ωB97M-V": 74.0, "PW6B95-D3(BJ)": 79.0, "PBE0-D3(BJ)": 75.4, "r²SCAN-D4": 68.2, "range": "10.8 kJ/mol, 15% of their mean size", "signs": "agree"}, "of_which_zero_point_kJ_mol": 0.3, "entropy_at_298_K_J_mol_K": -195.5, "parting": ["Rh–O 2.14 Å, order 0.23", "H–N 2.37 Å, order 0.00"], "forming": ["Rh–N 2.01 Å, order 0.66", "H–O 0.98 Å, order 0.88"], "charge_on_the_first_reactants_atoms_e": 0.13, "structure_Å": "Rh 0.00 0.00 0.00; C 0.80 0.99 -3.42; H 0.39 1.77 -4.08; H 1.61 0.48 -3.95; H 1.18 1.45 -2.50; C -0.30 0.02 -3.08; O -0.85 0.05 -1.96; C -0.78 -0.89 -4.10; H -0.49 -0.71 -5.14; C -1.51 -2.00 -3.81; C -2.04 -2.93 -4.86; H -3.12 -3.05 -4.73; H -1.82 -2.56 -5.87; H -1.58 -3.93 -4.72; O -1.81 -2.42 -2.58; C -0.27 2.07 0.48; H -0.19 2.61 -0.47; C -1.46 1.37 0.71; H -2.23 1.42 -0.07; C -1.94 0.89 2.07; H -2.39 1.73 2.64; H -2.75 0.17 1.89; C -0.83 0.21 2.89; H -0.32 0.94 3.53; H -1.29 -0.52 3.57; C 0.19 -0.50 2.00; H 0.18 -1.60 2.07; C 1.38 0.10 1.54; H 2.21 -0.58 1.31; C 1.81 1.53 1.81; H 2.64 1.76 1.11; H 2.23 1.63 2.83; C 0.67 2.54 1.58; H 1.09 3.52 1.32; H 0.10 2.70 2.51; C 2.78 -1.19 -1.58; H 2.69 -0.17 -1.19; H 3.36 -1.16 -2.52; H 3.35 -1.79 -0.84; N 1.46 -1.74 -1.82; C 1.55 -3.07 -2.41; H 2.10 -3.77 -1.75; H 0.54 -3.47 -2.57; H 2.08 -3.02 -3.37; N 0.67 -1.78 -0.64; H -1.34 -1.88 -1.90; H 1.18 -2.34 0.06"}], "lowest_complexes_found": [{"what": "the reactants' complex", "enthalpy_over_the_free_reactants_at_298_K_kJ_mol": {"ωB97M-V": -26.1, "PW6B95-D3(BJ)": -17.6, "PBE0-D3(BJ)": -16.8, "r²SCAN-D4": -23.0, "range": "9.3 kJ/mol, 45% of their mean size", "signs": "agree"}, "entropy_at_298_K_J_mol_K": -188.0, "parting": ["Rh–O 2.06 Å, order 0.34; summed over that group's 2 donor atoms, 0.59", "H–N 1.02 Å, order 0.98"], "forming": ["Rh–N 2.44 Å, order 0.16; summed over that group's 2 donor atoms, 0.19", "H–O 2.15 Å, order 0.02"], "charge_on_the_first_reactants_atoms_e": -0.1}]}], "rates": {"°C": [100, 200, 300, 400], "log10_rate_constant_cm3_per_molecule_and_s": {"ωB97M-V": [-27.1, -24.7, -23.2, -22.1], "PW6B95-D3(BJ)": [-27.8, -25.3, -23.7, -22.5], "PBE0-D3(BJ)": [-27.2, -24.9, -23.3, -22.2], "r²SCAN-D4": [-26.2, -24.1, -22.7, -21.6], "range": [1.6, 1.2, 1.0, 0.9]}, "ωB97M-V_log10_chance_per_collision": [-17.6, -15.3, -13.8, -12.7], "ωB97M-V_limited_at_300_°C_by": "a saddle", "ωB97M-V_tunnelling_factor_at_the_highest_saddle": [1.0, 1.0, 1.0, 1.0]}, "run_times": ["search over shapes, conformers and spins, with the learned potential OrbMol-v2, 2 runs (32 to 35 atoms): 161 to 163 s each on 16 vCPUs (AMD EPYC).", "ωB97X-D3(BJ) relaxations and vibrations, and single points in four functionals, in PySCF, 2 runs (32 to 35 atoms): 4,552 to 6,096 s each on 16 vCPUs (AMD EPYC).", "search over shapes, conformers and spins, with the learned potential OrbMol-v2, 2 runs (12 to 15 atoms): 20 to 67 s each on 4 vCPUs (AMD EPYC, Intel Xeon).", "ωB97X-D3(BJ) relaxations and vibrations, and single points in four functionals, in PySCF (12 atoms): 291 s on 4 vCPUs (AMD EPYC).", "ωB97X-D3(BJ) relaxations and vibrations, and single points in four functionals, in PySCF (15 atoms): 399 s on 8 vCPUs (AMD EPYC).", "search for a reaction's path, with the learned potential OrbMol-v2 (47 atoms): 7,287 s on 16 vCPUs (AMD EPYC).", "ωB97X-D3(BJ) saddle search and vibrations, and single points in four functionals, in PySCF (47 atoms): 15,417 s on 32 vCPUs (AMD EPYC).", "ωB97X-D3(BJ) relaxation of a complex, its vibrations, and single points in four functionals, in PySCF (47 atoms): 12,573 s on 32 vCPUs (AMD EPYC).", "search for a reaction's path, with the learned potential OrbMol-v2 (47 atoms): 3,691 s on 32 vCPUs (Intel Xeon)."]}